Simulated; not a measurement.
{"property": "ideal shear strength", "host": "Ti2N", "host_structure": "anti-rutile-type", "load": "shear on (0 1 0) along [0 0 1]", "series": ["Ideal strengths of anti-rutile-type Ti2N", "The ideal strength of anti-rutile-type crystals in shear on (0 1 0) along [0 0 1]"], "definition": "The crystal's (0 1 0) planes, whose normal is z, are sheared evenly towards [0 0 1], which is x, with its atoms and the other five stresses relaxed. The ideal strength is the first peak of the true stress against the engineering strain, along a path that keeps the cell's periodicity and the symmetry that the load leaves. It is an upper bound for a crystal with no defects, and real ones usually fail far below it.", "method": "r²SCAN, PBEsol and RPBE each relaxed the crystal and followed its own path, in VASP 6.6.1 (a patched build), in a cell of 6 atoms with 1,372 k-points and Methfessel–Paxton smearing of 0.2 eV. All values are from plane waves to 600 eV and the PAW datasets Ti_sv_GW and N_GW_new. Stresses were corrected for the basis's Pulay stress. An optimiser of ours relaxed whatever the load's symmetry leaves free, until what was left should change the stress by about 1% or 0.02 GPa, though a point, even the peak, can be some 6% high where the crystal is about to give way. The highest point was then nudged, within that symmetry, and relaxed again more tightly. A fall of under 2% or 0.12 GPa isn't counted as a peak. The peak is the highest calculated point, so its strain can be off by half a step, and its stress can be about 2% low. The runs had no spin, and at the highest stress a start from parallel moments found no lower state. r²SCAN's path was tested near its highest stress, and further back if it was unstable there. The test took the phonons by finite displacements (Phonopy), at the 4 wavevectors of a supercell of 24 atoms with 160 k-points, and long waves in every direction from the elastic constants under that stress. It misses instabilities at other wavevectors, and any that has healed by that strain. Wavevectors are in the conventional cell's reciprocal vectors. There is no spin–orbit coupling, zero-point motion or temperature.", "known_errors": "On the cases calculated so far, the main method missed its check against published measurements, most of them taken from abstracts or at second hand: a crystal's lowest limit in shear differed from the stress at an indenter's first pop-in by 38% (1.9 GPa) at the median of 22 crystals, and was the higher in 12, and the order was right in 83% of the pairs whose measurements differ by over 30%. In a sample of cases, a finer k-mesh with less smearing moved most peaks by under 1%, but several metals' by up to 7%. Where a curve pauses, the mesh can also decide whether that pause counts as the first peak, and so change the value severalfold. Single points in a second code, our DFT code, on the same structures gave most peak stresses within 2%, and all over 1 GPa within 6%. A metal's first slope is less certain than its peak. ", "peak_stress_GPa": {"r2SCAN": 21.9, "PBEsol": 21.1, "RPBE": 19.4}, "agreement": "The methods span 2.5 GPa, or 12% of their mean size.", "strain_at_the_peak_percent": {"r2SCAN": 17.5, "PBEsol": 17.5, "RPBE": 17.5}, "how_the_path_ends": {"r2SCAN, PBEsol and RPBE": "The stress passes through a smooth peak."}, "earlier_instability": "In r²SCAN no tested phonon or long wave is clearly unstable at a strain of 17.5%, where the stress is 100% of its highest.", "peak_stress_over_modulus_under_this_load_r2SCAN": 0.143, "unstrained_crystal": {"space_group": "P4_2/mnm (136)", "conventional_cell_to_which_the_indices_refer": {"r2SCAN": {"a_ang": 4.935, "c_ang": 3.022}, "PBEsol": {"a_ang": 4.903, "c_ang": 3.003}, "RPBE": {"a_ang": 4.985, "c_ang": 3.052}}, "modulus_under_this_load_from_the_elastic_constants_r2SCAN_GPa": 153, "the_same_from_a_parabola_through_the_path's_first_three_points_r2SCAN_GPa": 154, "structure_r2SCAN": {"cell_ang": [[0.0, 4.935, 0.0], [0.0, 0.0, 4.935], [3.022, 0.0, 0.0]], "atoms_ang": ["Ti 0.000 1.465 1.465", "Ti 0.000 3.469 3.469", "Ti 1.511 1.002 3.933", "Ti 1.511 3.933 1.002", "N 0.000 0.000 0.000", "N 1.511 2.467 2.467"]}}, "path_r2SCAN": {"columns": ["strain_percent", "stress_GPa", "energy_meV_per_atom", "volume_change_percent", "strain_along_z_percent", "the_Ti–N_bond_that_stretches_most_ang"], "rows": ["0.0 | 0.0 | 0.0 | 0.0 | 0.0 | 2.072", "1.4 | 2.14 | 1.1 | 0.0 | 0.0 | 2.08", "3.5 | 5.34 | 7.2 | 0.1 | 0.1 | 2.092", "7.0 | 10.5 | 28.5 | 0.2 | 0.3 | 2.113", "10.5 | 15.2 | 62.9 | 0.5 | 1.2 | 2.135", "14.0 | 19.4 | 109.4 | 0.7 | 2.0 | 2.154", "17.5 | 21.9 | 165.6 | 0.8 | 3.1 | 2.167", "18.4 | 21.9 | 180.4 | 0.7 | 3.4 | 2.17", "19.2 | 20.6 | 196.2 | 0.5 | 4.2 | 2.163", "21.0 | 19.6 | 224.7 | 0.2 | 5.4 | 2.159"]}, "tests_of_stability_r2SCAN": {"columns": ["strain_percent", "lowest_phonon", "stiffness_of_the_softest_long_wave_GPa"], "rows": ["17.5 | 2.72 THz at Γ | 17.0"]}, "path_PBEsol_strain_percent_and_stress_GPa": "0.0 0.0; 1.4 2.1; 3.5 5.21; 7.0 10.3; 10.5 15.0; 14.0 18.9; 17.5 21.1; 18.4 21.1; 18.8 20.9; 19.2 19.9; 21.0 19.5", "path_RPBE_strain_percent_and_stress_GPa": "0.0 0.0; 1.4 1.91; 3.5 4.74; 7.0 9.33; 10.5 13.6; 14.0 17.2; 17.5 19.4; 18.4 19.3; 19.2 18.2; 21.0 17.9", "at_the_highest_stress_r2SCAN": {"space_group": "P2_1/c (14)", "stresses_xx_yy_zz_yz_xz_xy_GPa_tension_positive": [-0.01, -0.03, 0.01, 0.0, 21.9, 0.0], "bonds_in_the_cell_with_their_lengths_unstrained_and_here_ang": ["4 Ti–N: 2.07 to 2.17", "4 Ti–N: 2.07 to 2.12", "4 Ti–N: 2.07 to 1.99"], "structure": {"cell_ang": [[0.0, 4.857, 0.0], [0.864, 0.0, 5.088], [3.002, 0.0, 0.0]], "atoms_ang": ["Ti 0.310 1.316 1.635", "Ti 0.553 3.541 3.453", "Ti 2.243 1.113 4.180", "Ti 1.623 3.744 0.909", "N 0.000 0.000 0.000", "N 1.933 2.428 2.544"]}}, "run_times": ["r²SCAN relaxation of the crystal, in VASP (6 atoms): 435 s on 32 vCPUs (AMD EPYC).", "r²SCAN relaxations along the path, in VASP, 3 runs (6 atoms): 454 to 1,360 s each on 32 vCPUs (AMD EPYC, Intel Xeon).", "r²SCAN single point at the peak, and a trial of moments, in VASP (6 atoms): 494 s on 32 vCPUs (AMD EPYC).", "r²SCAN phonons and stiffness of the unstrained crystal, in VASP (24 atoms): 3,327 s on 32 vCPUs (AMD EPYC).", "r²SCAN phonons and stiffness of the strained crystal, in VASP (24 atoms): 10,024 s on 32 vCPUs (AMD EPYC).", "PBEsol relaxation of the crystal, in VASP (6 atoms): 79 s on 32 vCPUs (Intel Xeon).", "PBEsol relaxations along the path, in VASP, 2 runs (6 atoms): 417 to 1,298 s each on 32 vCPUs (AMD EPYC, Intel Xeon).", "RPBE relaxation of the crystal, in VASP (6 atoms): 100 s on 32 vCPUs (AMD EPYC).", "RPBE relaxations along the path, in VASP (6 atoms): 1,375 s on 32 vCPUs (AMD EPYC)."]}